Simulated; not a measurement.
{"formula": "Mg2Pt8As", "space_group": "P4/mmm", "property": "plasma frequency and Fermi velocity", "method": {"name": "r²SCAN", "program": "The DFT code and BoltzTraP2 26.3.1", "known_error": "In our tests on 28 metals, its plasma frequencies missed the measured ones by 13% in the median and were mostly too high, most of all in the magnets Fe and FeSn, at 1.7 and 2.6 times the measured."}, "notes": ["BoltzTraP2 interpolated the bands from 315 irreducible k-points. The sums over the Fermi surface are at 300 K, without spin–orbit coupling. The plasma frequency is Drude's, unscreened. All electrons are taken to have one mean free path λ, which isn't calculated. Correlations that make electrons heavier are left out."], "structure": {"cell": {"a": 3.935, "c": 11.099}, "sites": [["Mg", "2g", 0, 0, 0.3209], ["Pt", "2e", 0, 0.5, 0.5], ["Pt", "2h", 0.5, 0.5, 0.3247], ["Pt", "4i", 0, 0.5, 0.144], ["As", "1c", 0.5, 0.5, 0]], "relaxed_in": "r²SCAN", "starting_structure": "a guess, made by putting other elements into another crystal's structure, and relaxing or resizing it with learned potentials"}, "values": {"plasma_frequency_eV": 4.38, "rms_fermi_velocity_1e5_m_per_s": 3.86, "resistivity_times_mean_free_path_1e-16_ohm_m2": 11.1, "lowest_plasma_frequency_eV": 3.95, "highest_plasma_frequency_eV": 4.58, "resistivity_times_mean_free_path_along_best_axis_1e-16_ohm_m2": 10.4, "resistivity_times_mean_free_path_along_worst_axis_1e-16_ohm_m2": 12.8}, "ground_state": {"method": "r²SCAN", "program": "dft", "energy_above_hull_meV_per_atom": 8, "magnetic_order": "none"}, "notes_on_the_results": {"notes": ["The plasma frequency is 4.58 eV in the ab plane and 3.95 along c, with a root mean square of 4.38. On their own k-mesh, these sums have 0.77 states per eV and atom at the Fermi level.", "The resistivity times λ is 10.4 × 10⁻¹⁶ Ω m² in the ab plane and 12.8 along c, with a harmonic mean of 11.1."]}, "run_times": {"this_property": ["r²SCAN single point with band energies (11 atoms, 256 k-points, bands at 56 k-points): 19 s on 4 vCPUs (AMD EPYC).", "r²SCAN single point with band energies, 4 runs (11 atoms, 256 k-points): from 12 s (bands at 126 k-points) to 19 s (bands at 320 k-points) on 16 vCPUs (AMD EPYC), summing to 61 s.", "BoltzTraP2, band interpolation and Boltzmann transport, 3 runs (11 atoms, 8 bands): from 5 s (56 irreducible k-points) to 8 s (315 irreducible k-points) on 4 vCPUs (AMD EPYC), summing to 21 s.", "Together these used 19 vCPU-minutes."]}}